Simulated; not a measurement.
{"formula": "LaPtAgSn2", "space_group": "P4/nmm", "property": "plasma frequency and Fermi velocity", "method": {"name": "r²SCAN", "program": "The DFT code and BoltzTraP2 26.3.1", "known_error": "In our tests on 28 metals, its plasma frequencies missed the measured ones by 13% in the median and were mostly too high, most of all in the magnets Fe and FeSn, at 1.7 and 2.6 times the measured."}, "notes": ["BoltzTraP2 interpolated the bands from 228 irreducible k-points. The sums over the Fermi surface are at 300 K, without spin–orbit coupling. The plasma frequency is Drude's, unscreened. All electrons are taken to have one mean free path λ, which isn't calculated. Correlations that make electrons heavier are left out."], "structure": {"origin_choice": 2, "cell": {"a": 4.599, "c": 11.136}, "sites": [["La", "2c", 0.25, 0.25, 0.2546], ["Pt", "2c", 0.25, 0.25, 0.6226], ["Ag", "2a", 0.75, 0.25, 0], ["Sn", "2b", 0.75, 0.25, 0.5], ["Sn", "2c", 0.25, 0.25, 0.858]], "relaxed_in": "r²SCAN", "starting_structure": "a guess, made by putting other elements into another crystal's structure, and relaxing or resizing it with learned potentials"}, "values": {"plasma_frequency_eV": 4.68, "rms_fermi_velocity_1e5_m_per_s": 7.68, "resistivity_times_mean_free_path_1e-16_ohm_m2": 17.7, "lowest_plasma_frequency_eV": 3.58, "highest_plasma_frequency_eV": 5.14, "resistivity_times_mean_free_path_along_best_axis_1e-16_ohm_m2": 14.7, "resistivity_times_mean_free_path_along_worst_axis_1e-16_ohm_m2": 29.5}, "ground_state": {"method": "r²SCAN", "program": "dft", "energy_above_hull_meV_per_atom": 0, "magnetic_order": "none"}, "notes_on_the_results": {"notes": ["The plasma frequency is 5.14 eV in the ab plane and 3.58 along c, with a root mean square of 4.68. On their own k-mesh, these sums have 0.33 states per eV and atom at the Fermi level.", "The resistivity times λ is 14.7 × 10⁻¹⁶ Ω m² in the ab plane and 29.5 along c, with a harmonic mean of 17.7."]}, "run_times": {"this_property": ["r²SCAN single point with band energies (10 atoms, 196 k-points, bands at 40 k-points): 16 s on 4 vCPUs (AMD EPYC).", "r²SCAN single point with band energies, 4 runs (10 atoms, 196 k-points): from 11 s (bands at 93 k-points) to 28 s (bands at 320 k-points) on 16 vCPUs (AMD EPYC), summing to 77 s.", "BoltzTraP2, band interpolation and Boltzmann transport, 3 runs (10 atoms, 5 bands): from 4 s (40 irreducible k-points) to 7 s (228 irreducible k-points) on 4 vCPUs (AMD EPYC), summing to 17 s.", "Together these used 23 vCPU-minutes."]}}